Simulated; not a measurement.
{"formula": "Sr2(BO3)Br", "space_group": "P-3m1", "property": "elastic stiffness", "method": {"name": "r²SCAN, from the stresses under strains of about 1% with the atoms relaxed, at 0 K", "program": "dft", "known_error": "In our tests of r²SCAN on semiconductors and insulators without moments, the bulk modulus was typically 6% from the measured one (167 crystals), and the shear modulus 4%, mostly too high (57)."}, "notes": ["The constants are the independent ones, in Voigt's notation, with x along a and y in the plane of a and b.", "The first three moduli are a polycrystal's, as Hill's means of Reuss's and Voigt's bounds, and they give the sound speeds and the Debye temperature. The hydrostatic bulk modulus is a single crystal's, in the limit of zero pressure. The minimum conductivity is Cahill's estimate of what vibrations alone would carry in the same solid fully disordered, at high temperature, and isn't the crystal's.", "An elastically stable crystal can still have unstable vibrations.", "The remaining notes are on the crystal's structure and ground state.", "The gap in r²SCAN is typically 20 to 30% too narrow, by our tests."], "structure": {"cell": {"a": 5.305, "c": 10.413}, "sites": [["Sr", "2d", "1/3", "2/3", 0.0713], ["Sr", "2d", "1/3", "2/3", 0.7048], ["B", "2c", 0, 0, 0.1318], ["O", "6i", 0.1503, 0.8497, 0.8693], ["Br", "2d", "1/3", "2/3", 0.3864]], "relaxed_in": "r²SCAN", "starting_structure": "a guess, made by putting other elements into another crystal's structure, and relaxing or resizing it with learned potentials"}, "values": {"bulk_modulus_GPa": 54.5, "shear_modulus_GPa": 29.8, "young_modulus_GPa": 75.7, "poisson_ratio": 0.27, "elastically_stable": true, "elastic_constants_GPa": {"C11": 130, "C12": 47.4, "C13": 25.7, "C33": 67.5, "C44": 20.7, "C14": 0.4}, "density_g_per_cm3": 4.11, "hydrostatic_bulk_modulus_GPa": 50.8, "bulk_modulus_bounds_GPa": [50.8, 58.2], "shear_modulus_bounds_GPa": [28.0, 31.7], "universal_anisotropy_index": 0.8, "bulk_over_shear_modulus": 1.83, "young_moduli_along_x_y_z_GPa": [108, 108, 60.0], "linear_compressibilities_along_x_y_z_per_TPa": [3.94, 3.94, 11.8], "longitudinal_sound_speed_km_per_s": 4.79, "transverse_sound_speed_km_per_s": 2.7, "mean_sound_speed_km_per_s": 3.0, "debye_temperature_K": 340, "minimum_lattice_thermal_conductivity_W_per_m_K": 0.82}, "ground_state": {"method": "r²SCAN", "program": "dft", "energy_above_hull_meV_per_atom": 0, "magnetic_order": "none"}, "run_times": {"this_property": ["r²SCAN relaxation in a fixed cell for the elastic constants, 5 runs (14 atoms, 108 k-points): from 9 s (3 steps) to 19 s (5 steps) on 16 vCPUs (Intel Xeon), summing to 63 s."]}}